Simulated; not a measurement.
{"series": "Thermal ALD from Ni(Me-amd)2 and Si2H6", "what_changes": "the film or its face", "about": "These values are gathered from the members' own records, and the series may have further members that aren't given here. A pair of members is compared in the methods that have both. The methods disagree on it if two put it in opposite orders, each by more than any stated margin, and it's otherwise too close to tell if one is within that margin. Signs are counted likewise. A percentage is null where the mean size is within the margin. Agreement between methods doesn't show that they're right.", "quantities": [{"quantity": "the lowest temperature at which the film grows, limited or not, in K", "methods_and_checks": ["Our own mean-field simulations of thermal ALD on one face of the film, every 25 °C from 50 to 650 °C, with rate constants from plane-wave DFT: rev-vdW-DF2's structures and vibrations, and each functional's single points. Doses are 10 Pa of the precursor for 2 s and 100 Pa of each co-reactant for 10 s. optB88-vdW is close kin to rev-vdW-DF2, and RPBE has no dispersion, which can give a molecule a false barrier to landing. The model has only the film's own surface and buries free carbon only where a quantity says so, so it can miss the decomposition that ends a real window. It assumes that by-products never return, so that an uphill cycle can run, that a dose of Si or B limits itself, and that just one layer of a compound film can react in a cycle, and mixes freely. It also assumes that H and a co-reactant's own species don't crowd the precursor's, though in DFT's layers they do. Many windows rest on that, so a note gives rev-vdW-DF2's value with shared crowding where it differs. Each cycle has its own list of steps, whose choice can change a carbon-bearing precursor's growth hundreds of times, and decide whether there is any. A full layer can jam, since a step's products need their whole size in it, which can give a false lack of growth. Growth can be very sensitive to those sizes: making one residue 7% smaller cut one cycle's a hundredfold, and giving fragments that differ only in H their own sizes, in place of one, moved some onsets by over 200 K, in several functionals alike. Growth counts as the film's where it's near its composition, the precursor doesn't go on depositing with its residues, and no one foreign solid stays favoured, with over one atom a nm² of its foreign elements on the face, through all the doses (in unlimited growth, the precursor's) of the last cycle, or of most of the last ones where they swing. One usually is after some dose, so a real film may be impure. Growth doesn't count as self-limited where a longer dose of the precursor, or of a co-reactant with Al or Zn, was found to raise the deposit steeply, to several layers. All four functionals put every checked deposition from a halide, a carbonyl or RuO4 too far uphill, by about half of its enthalpy's mean size, so a lack of growth, or etching, may be false even where they agree. This model missed our pass mark against published processes (70% of each outcome right, and temperatures within 50 K, better than guessing their median and 75% in order). So did an earlier version, whose cases guided its changes. It ran at its own doses, on flat faces, and is fitted to no case, but wasn't built blind to any. Growth counted, self-limited or not, at any temperature that the paper tried, unless one foreign solid stayed favoured. The figures are rev-vdW-DF2's. Its new cases are too few for a pass. Of 6 processes that grew the metal, it grew it in 3, but all of those are just old cases with one more dose. In 6 that grew an oxide or a nitride, it grew no metal, but nothing else either. For 7 precursors, its temperatures of decomposition were a mean 219 K from the published ones (42% of the absolute temperature; +162 K with its sign), or 120 K (23%; +40 K) if their carbon can become graphite, against 85 K for guessing their median. Many of the published ones are only upper bounds, and one is disputed. On the old cases, which are no test of the changes, it grew the metal in 19 of the 24 that did (RPBE in 4, and rev-vdW-DF2 in 2 if every adsorbate crowds every other), and wrongly in 3 of the 11 that didn't. It was off by 78 K (16%; +58 K) in 18 lowest reported temperatures of growth, against 47 K for guessing, and by 267 K (50%; +255 K) in 8 of decomposition, or 126 K (24%; +37 K) with graphite, against 86 K. Temperatures outside 50 to 650 °C count as those ends, and without graphite 9 of the 15 precursors didn't decompose below 650 °C. Most of the processes that grew the metal burn the ligands of Ru, Rh or Ir, and none confirms the model's growth from a chloride, or of a silicide or an aluminide. The model also missed our pass mark on published processes for Co, Cu, Ni, Pt, W and four nitrides, with no silicide or aluminide among them. They were listed beforehand, but the model was then changed after runs on closely related cycles, and a few weren't calculated. In rev-vdW-DF2 it grew the metal in 13 of 15 that did (7 if every adsorbate crowds every other, and 4 in RPBE), though two of those were only a Cu precursor's own decomposition. The count stayed at 13 until more of nitrogen's steps were added, which made it 14, but that came after these results had been seen, so the gain is no test. It grew the metal in just 2 of 12 more that had been set aside as poorer tests. It grew a conducting nitride in 2 of 10 that did, and only from 450 °C. Of 28 that gave an oxide, another nitride or nothing, it wrongly grew the conductor in 11 (4 with that crowding), and nothing in 14. With O₂ or O₃ as the only co-reactant, all 12 processes of Co, Cu, Ni and W really gave oxides, but it gave the metal in 7. It was off by a mean 122 K (23% of the absolute temperature; +89 K with its sign) in 11 lowest reported temperatures of growth, most of all on the nitrides, against 79 K for guessing their median. In 11 temperatures of decomposition, many only bounds and none on Cu or Ni, it was off by 264 K (51%; +264 K), or 135 K (26%; +84 K) with graphite, against 66 K. Those figures count as 650 °C the 2 that didn't grow below that, and the 7 that didn't decompose (1 with graphite)."], "members": [{"member": "Ni(111)", "note": "None up to 923 K in rev-vdW-DF2, r²SCAN+rVV10, optB88-vdW and RPBE. The precursor's carbon has no sink in the model's main runs, so any that stays shuts the face, and limits the growth by assumption. A lack of deposition by the precursor alone, or a window's upper end, is therefore no sign that it's stable. In the other limit, if its carbon can also become graphite with no barrier, which may be too easy, the precursor alone first goes on depositing at 300 °C in rev-vdW-DF2. Only bare C atoms and chains become graphite, so any other fragments can jam the face, and delay that by over 100 K."}, {"member": "NiSi(010)", "note": "None up to 923 K in rev-vdW-DF2, r²SCAN+rVV10, optB88-vdW and RPBE. The cycles already deposit from 348 K in rev-vdW-DF2 (solid Si3N4), 373 K in r²SCAN+rVV10 (solid Si3N4), 373 K in optB88-vdW (solid Si3N4) and 423 K in RPBE (solid C), and only the favouring of that solid keeps this from counting. How much of it would form wasn't calculated. Any metal from the precursor by itself grows at this compound face's rates, though it would soon cover the face, so such growth may be false. As the precursor lands, a ligand already lets go of much of its hold on the metal, so its binding includes that, and its first barriers aren't those of the whole molecule. Whether a search finds such a form is partly chance, and can make similar precursors' binding differ by over 2 eV. The precursor's carbon has no sink in the model's main runs, so any that stays shuts the face, and limits the growth by assumption. A lack of deposition by the precursor alone, or a window's upper end, is therefore no sign that it's stable. In the other limit, if its carbon can also become graphite with no barrier, which may be too easy, the precursor alone first goes on depositing at 175 °C in rev-vdW-DF2. Only bare C atoms and chains become graphite, so any other fragments can jam the face, and delay that by over 100 K. Growth counts as self-limited at 200 to 225 °C in optB88-vdW, though it's unlimited at a lower temperature. Only thresholds tell the two apart, so it may still rise in step with the dose. In rev-vdW-DF2 at 200 to 250 and 350 to 375 °C a dose converts or removes nearly all of the main solid in the one layer within reach, so with a deeper reach it might go on. Near or below the simulated amounts of Ni*, DFT's layers rebuild the face or react, so their saturation is unsure, and a real face may go on reacting."}, {"member": "NiSi(111)", "note": "None up to 923 K in rev-vdW-DF2, r²SCAN+rVV10, optB88-vdW and RPBE. The cycles already deposit from 698 K in rev-vdW-DF2 (solid C), and only the favouring of that solid keeps this from counting. How much of it would form wasn't calculated. Any metal from the precursor by itself grows at this compound face's rates, though it would soon cover the face, so such growth may be false. As the precursor lands, a ligand already lets go of much of its hold on the metal, so its binding includes that, and its first barriers aren't those of the whole molecule. Whether a search finds such a form is partly chance, and can make similar precursors' binding differ by over 2 eV. The precursor's carbon has no sink in the model's main runs, so any that stays shuts the face, and limits the growth by assumption. A lack of deposition by the precursor alone, or a window's upper end, is therefore no sign that it's stable. In the other limit, if its carbon can also become graphite with no barrier, which may be too easy, the precursor alone first goes on depositing at 150 °C in rev-vdW-DF2. Only bare C atoms and chains become graphite, so any other fragments can jam the face, and delay that by over 100 K. In rev-vdW-DF2 at 350 to 400 °C a dose converts or removes nearly all of the main solid in the one layer within reach, so with a deeper reach it might go on. Near or below the simulated amounts of N*, DFT's layers rebuild the face or react, so their saturation is unsure, and a real face may go on reacting."}, {"member": "NiSi₂(111)", "note": "None up to 923 K in optB88-vdW and RPBE. With shared crowding, 598 K. The cycles already deposit from 398 K in optB88-vdW (solid Si3N4), and only the favouring of that solid keeps this from counting. How much of it would form wasn't calculated. Any metal from the precursor by itself grows at this compound face's rates, though it would soon cover the face, so such growth may be false. As the precursor lands, a ligand already lets go of much of its hold on the metal, so its binding includes that, and its first barriers aren't those of the whole molecule. Whether a search finds such a form is partly chance, and can make similar precursors' binding differ by over 2 eV. The precursor's carbon has no sink in the model's main runs, so any that stays shuts the face, and limits the growth by assumption. A lack of deposition by the precursor alone, or a window's upper end, is therefore no sign that it's stable. In the other limit, if its carbon can also become graphite with no barrier, which may be too easy, the precursor alone first goes on depositing at 325 °C in rev-vdW-DF2. Only bare C atoms and chains become graphite, so any other fragments can jam the face, and delay that by over 100 K. In rev-vdW-DF2 at 275 to 400 °C a dose converts or removes nearly all of the main solid in the one layer within reach, so with a deeper reach it might go on. Near or below the simulated amounts of Ni*, DFT's layers rebuild the face or react, so their saturation is unsure, and a real face may go on reacting.", "rev-vdW-DF2": 423.0, "r²SCAN+rVV10": 448.0}, {"member": "δ-Ni₂Si(100)", "note": "None up to 923 K in r²SCAN+rVV10 and optB88-vdW. Perhaps lower in rev-vdW-DF2 and RPBE. With shared crowding, none. The cycles already deposit from 423 K in r²SCAN+rVV10 (solid Si3N4), and only the favouring of that solid keeps this from counting. How much of it would form wasn't calculated. Any metal from the precursor by itself grows at this compound face's rates, though it would soon cover the face, so such growth may be false. As the precursor lands, a ligand already lets go of much of its hold on the metal, so its binding includes that, and its first barriers aren't those of the whole molecule. Whether a search finds such a form is partly chance, and can make similar precursors' binding differ by over 2 eV. The precursor's carbon has no sink in the model's main runs, so any that stays shuts the face, and limits the growth by assumption. A lack of deposition by the precursor alone, or a window's upper end, is therefore no sign that it's stable. In the other limit, if its carbon can also become graphite with no barrier, which may be too easy, the precursor alone first goes on depositing at 50 °C in rev-vdW-DF2. Only bare C atoms and chains become graphite, so any other fragments can jam the face, and delay that by over 100 K. At 100 to 125 °C in rev-vdW-DF2; 150 °C in r²SCAN+rVV10 the cycles don't settle, but swing, and their mean is given. Such swings need the model's uniform layer, and may not be real. In rev-vdW-DF2 at 125 to 150 °C a dose converts or removes nearly all of the main solid in the one layer within reach, so with a deeper reach it might go on. Near or below the simulated amounts of Si*, DFT's layers rebuild the face or react, so their saturation is unsure, and a real face may go on reacting.", "rev-vdW-DF2": 323.0, "RPBE": 323.0}]}, {"quantity": "the lowest temperature at which the precursor by itself goes on depositing its metal, or a carbide, nitride, oxide or phosphide of it, in K", "methods_and_checks": ["Our own mean-field simulations of thermal ALD on one face of the film, every 25 °C from 50 to 650 °C, with rate constants from plane-wave DFT: rev-vdW-DF2's structures and vibrations, and each functional's single points. Doses are 10 Pa of the precursor for 2 s and 100 Pa of each co-reactant for 10 s. optB88-vdW is close kin to rev-vdW-DF2, and RPBE has no dispersion, which can give a molecule a false barrier to landing. The model has only the film's own surface and buries free carbon only where a quantity says so, so it can miss the decomposition that ends a real window. It assumes that by-products never return, so that an uphill cycle can run, that a dose of Si or B limits itself, and that just one layer of a compound film can react in a cycle, and mixes freely. It also assumes that H and a co-reactant's own species don't crowd the precursor's, though in DFT's layers they do. Many windows rest on that, so a note gives rev-vdW-DF2's value with shared crowding where it differs. Each cycle has its own list of steps, whose choice can change a carbon-bearing precursor's growth hundreds of times, and decide whether there is any. A full layer can jam, since a step's products need their whole size in it, which can give a false lack of growth. Growth can be very sensitive to those sizes: making one residue 7% smaller cut one cycle's a hundredfold, and giving fragments that differ only in H their own sizes, in place of one, moved some onsets by over 200 K, in several functionals alike. Growth counts as the film's where it's near its composition, the precursor doesn't go on depositing with its residues, and no one foreign solid stays favoured, with over one atom a nm² of its foreign elements on the face, through all the doses (in unlimited growth, the precursor's) of the last cycle, or of most of the last ones where they swing. One usually is after some dose, so a real film may be impure. Growth doesn't count as self-limited where a longer dose of the precursor, or of a co-reactant with Al or Zn, was found to raise the deposit steeply, to several layers. All four functionals put every checked deposition from a halide, a carbonyl or RuO4 too far uphill, by about half of its enthalpy's mean size, so a lack of growth, or etching, may be false even where they agree. This model missed our pass mark against published processes (70% of each outcome right, and temperatures within 50 K, better than guessing their median and 75% in order). So did an earlier version, whose cases guided its changes. It ran at its own doses, on flat faces, and is fitted to no case, but wasn't built blind to any. Growth counted, self-limited or not, at any temperature that the paper tried, unless one foreign solid stayed favoured. The figures are rev-vdW-DF2's. Its new cases are too few for a pass. Of 6 processes that grew the metal, it grew it in 3, but all of those are just old cases with one more dose. In 6 that grew an oxide or a nitride, it grew no metal, but nothing else either. For 7 precursors, its temperatures of decomposition were a mean 219 K from the published ones (42% of the absolute temperature; +162 K with its sign), or 120 K (23%; +40 K) if their carbon can become graphite, against 85 K for guessing their median. Many of the published ones are only upper bounds, and one is disputed. On the old cases, which are no test of the changes, it grew the metal in 19 of the 24 that did (RPBE in 4, and rev-vdW-DF2 in 2 if every adsorbate crowds every other), and wrongly in 3 of the 11 that didn't. It was off by 78 K (16%; +58 K) in 18 lowest reported temperatures of growth, against 47 K for guessing, and by 267 K (50%; +255 K) in 8 of decomposition, or 126 K (24%; +37 K) with graphite, against 86 K. Temperatures outside 50 to 650 °C count as those ends, and without graphite 9 of the 15 precursors didn't decompose below 650 °C. Most of the processes that grew the metal burn the ligands of Ru, Rh or Ir, and none confirms the model's growth from a chloride, or of a silicide or an aluminide. The model also missed our pass mark on published processes for Co, Cu, Ni, Pt, W and four nitrides, with no silicide or aluminide among them. They were listed beforehand, but the model was then changed after runs on closely related cycles, and a few weren't calculated. In rev-vdW-DF2 it grew the metal in 13 of 15 that did (7 if every adsorbate crowds every other, and 4 in RPBE), though two of those were only a Cu precursor's own decomposition. The count stayed at 13 until more of nitrogen's steps were added, which made it 14, but that came after these results had been seen, so the gain is no test. It grew the metal in just 2 of 12 more that had been set aside as poorer tests. It grew a conducting nitride in 2 of 10 that did, and only from 450 °C. Of 28 that gave an oxide, another nitride or nothing, it wrongly grew the conductor in 11 (4 with that crowding), and nothing in 14. With O₂ or O₃ as the only co-reactant, all 12 processes of Co, Cu, Ni and W really gave oxides, but it gave the metal in 7. It was off by a mean 122 K (23% of the absolute temperature; +89 K with its sign) in 11 lowest reported temperatures of growth, most of all on the nitrides, against 79 K for guessing their median. In 11 temperatures of decomposition, many only bounds and none on Cu or Ni, it was off by 264 K (51%; +264 K), or 135 K (26%; +84 K) with graphite, against 66 K. Those figures count as 650 °C the 2 that didn't grow below that, and the 7 that didn't decompose (1 with graphite)."], "members": [{"member": "Ni(111)", "note": "No temperature can be given in rev-vdW-DF2, r²SCAN+rVV10, optB88-vdW and RPBE. The precursor's carbon has no sink in the model's main runs, so any that stays shuts the face, and limits the growth by assumption. A lack of deposition by the precursor alone, or a window's upper end, is therefore no sign that it's stable. In the other limit, if its carbon can also become graphite with no barrier, which may be too easy, the precursor alone first goes on depositing at 300 °C in rev-vdW-DF2. Only bare C atoms and chains become graphite, so any other fragments can jam the face, and delay that by over 100 K."}, {"member": "NiSi(010)", "note": "Any metal from the precursor by itself grows at this compound face's rates, though it would soon cover the face, so such growth may be false. As the precursor lands, a ligand already lets go of much of its hold on the metal, so its binding includes that, and its first barriers aren't those of the whole molecule. Whether a search finds such a form is partly chance, and can make similar precursors' binding differ by over 2 eV. The precursor's carbon has no sink in the model's main runs, so any that stays shuts the face, and limits the growth by assumption. A lack of deposition by the precursor alone, or a window's upper end, is therefore no sign that it's stable. In the other limit, if its carbon can also become graphite with no barrier, which may be too easy, the precursor alone first goes on depositing at 175 °C in rev-vdW-DF2. Only bare C atoms and chains become graphite, so any other fragments can jam the face, and delay that by over 100 K. Near or below the simulated amounts of Ni*, DFT's layers rebuild the face or react, so their saturation is unsure, and a real face may go on reacting.", "rev-vdW-DF2": 448.0, "r²SCAN+rVV10": 473.0, "optB88-vdW": 448.0, "RPBE": 423.0}, {"member": "NiSi(111)", "note": "With shared crowding, 448 K. Any metal from the precursor by itself grows at this compound face's rates, though it would soon cover the face, so such growth may be false. As the precursor lands, a ligand already lets go of much of its hold on the metal, so its binding includes that, and its first barriers aren't those of the whole molecule. Whether a search finds such a form is partly chance, and can make similar precursors' binding differ by over 2 eV. The precursor's carbon has no sink in the model's main runs, so any that stays shuts the face, and limits the growth by assumption. A lack of deposition by the precursor alone, or a window's upper end, is therefore no sign that it's stable. In the other limit, if its carbon can also become graphite with no barrier, which may be too easy, the precursor alone first goes on depositing at 150 °C in rev-vdW-DF2. Only bare C atoms and chains become graphite, so any other fragments can jam the face, and delay that by over 100 K. Near or below the simulated amounts of N*, DFT's layers rebuild the face or react, so their saturation is unsure, and a real face may go on reacting.", "rev-vdW-DF2": 423.0, "r²SCAN+rVV10": 423.0, "optB88-vdW": 448.0, "RPBE": 523.0}, {"member": "NiSi₂(111)", "note": "With shared crowding, 748 K. Any metal from the precursor by itself grows at this compound face's rates, though it would soon cover the face, so such growth may be false. As the precursor lands, a ligand already lets go of much of its hold on the metal, so its binding includes that, and its first barriers aren't those of the whole molecule. Whether a search finds such a form is partly chance, and can make similar precursors' binding differ by over 2 eV. The precursor's carbon has no sink in the model's main runs, so any that stays shuts the face, and limits the growth by assumption. A lack of deposition by the precursor alone, or a window's upper end, is therefore no sign that it's stable. In the other limit, if its carbon can also become graphite with no barrier, which may be too easy, the precursor alone first goes on depositing at 325 °C in rev-vdW-DF2. Only bare C atoms and chains become graphite, so any other fragments can jam the face, and delay that by over 100 K. Near or below the simulated amounts of Ni*, DFT's layers rebuild the face or react, so their saturation is unsure, and a real face may go on reacting.", "rev-vdW-DF2": 598.0, "r²SCAN+rVV10": 623.0, "optB88-vdW": 573.0, "RPBE": 673.0}, {"member": "δ-Ni₂Si(100)", "note": "Perhaps lower in rev-vdW-DF2, r²SCAN+rVV10, optB88-vdW and RPBE. Any metal from the precursor by itself grows at this compound face's rates, though it would soon cover the face, so such growth may be false. As the precursor lands, a ligand already lets go of much of its hold on the metal, so its binding includes that, and its first barriers aren't those of the whole molecule. Whether a search finds such a form is partly chance, and can make similar precursors' binding differ by over 2 eV. The precursor's carbon has no sink in the model's main runs, so any that stays shuts the face, and limits the growth by assumption. A lack of deposition by the precursor alone, or a window's upper end, is therefore no sign that it's stable. In the other limit, if its carbon can also become graphite with no barrier, which may be too easy, the precursor alone first goes on depositing at 50 °C in rev-vdW-DF2. Only bare C atoms and chains become graphite, so any other fragments can jam the face, and delay that by over 100 K.", "rev-vdW-DF2": 323.0, "r²SCAN+rVV10": 323.0, "optB88-vdW": 323.0, "RPBE": 323.0}], "agreement": {"margin": 25.0, "all methods but RPBE": {"on_each_member's_sign": {"agree": 4, "disagree": 0}, "on_each_pair's_order": {"agree": 5, "disagree": 0, "too_close_to_tell": 1}}, "all methods": {"on_each_member's_sign": {"agree": 4, "disagree": 0}, "on_each_pair's_order": {"agree": 5, "disagree": 1}}, "r²SCAN+rVV10 against rev-vdW-DF2": {"on_each_member's_sign": {"agree": 4, "disagree": 0}, "on_each_pair's_order": {"agree": 5, "disagree": 0, "too_close_to_tell": 1}, "mean_difference": 12.5, "mean_absolute_difference_as_percent_of_the_mean_size": 2.8, "mean_absolute_difference_in_changes_between_members_as_percent_of_their_mean_size": 11.8}, "optB88-vdW against rev-vdW-DF2": {"on_each_member's_sign": {"agree": 4, "disagree": 0}, "on_each_pair's_order": {"agree": 5, "disagree": 0, "too_close_to_tell": 1}, "mean_difference": 0.0, "mean_absolute_difference_as_percent_of_the_mean_size": 2.8, "mean_absolute_difference_in_changes_between_members_as_percent_of_their_mean_size": 17.6}, "RPBE against rev-vdW-DF2": {"on_each_member's_sign": {"agree": 4, "disagree": 0}, "on_each_pair's_order": {"agree": 5, "disagree": 0, "too_close_to_tell": 1}, "mean_difference": 37.5, "mean_absolute_difference_as_percent_of_the_mean_size": 11.2, "mean_absolute_difference_in_changes_between_members_as_percent_of_their_mean_size": 52.9}}}, {"quantity": "the lowest temperature at which one dose of the precursor by itself leaves a C atom a nm² in broken ligands, in K", "methods_and_checks": ["Our own mean-field simulations of thermal ALD on one face of the film, every 25 °C from 50 to 650 °C, with rate constants from plane-wave DFT: rev-vdW-DF2's structures and vibrations, and each functional's single points. Doses are 10 Pa of the precursor for 2 s and 100 Pa of each co-reactant for 10 s. optB88-vdW is close kin to rev-vdW-DF2, and RPBE has no dispersion, which can give a molecule a false barrier to landing. The model has only the film's own surface and buries free carbon only where a quantity says so, so it can miss the decomposition that ends a real window. It assumes that by-products never return, so that an uphill cycle can run, that a dose of Si or B limits itself, and that just one layer of a compound film can react in a cycle, and mixes freely. It also assumes that H and a co-reactant's own species don't crowd the precursor's, though in DFT's layers they do. Many windows rest on that, so a note gives rev-vdW-DF2's value with shared crowding where it differs. Each cycle has its own list of steps, whose choice can change a carbon-bearing precursor's growth hundreds of times, and decide whether there is any. A full layer can jam, since a step's products need their whole size in it, which can give a false lack of growth. Growth can be very sensitive to those sizes: making one residue 7% smaller cut one cycle's a hundredfold, and giving fragments that differ only in H their own sizes, in place of one, moved some onsets by over 200 K, in several functionals alike. Growth counts as the film's where it's near its composition, the precursor doesn't go on depositing with its residues, and no one foreign solid stays favoured, with over one atom a nm² of its foreign elements on the face, through all the doses (in unlimited growth, the precursor's) of the last cycle, or of most of the last ones where they swing. One usually is after some dose, so a real film may be impure. Growth doesn't count as self-limited where a longer dose of the precursor, or of a co-reactant with Al or Zn, was found to raise the deposit steeply, to several layers. All four functionals put every checked deposition from a halide, a carbonyl or RuO4 too far uphill, by about half of its enthalpy's mean size, so a lack of growth, or etching, may be false even where they agree. This model missed our pass mark against published processes (70% of each outcome right, and temperatures within 50 K, better than guessing their median and 75% in order). So did an earlier version, whose cases guided its changes. It ran at its own doses, on flat faces, and is fitted to no case, but wasn't built blind to any. Growth counted, self-limited or not, at any temperature that the paper tried, unless one foreign solid stayed favoured. The figures are rev-vdW-DF2's. Its new cases are too few for a pass. Of 6 processes that grew the metal, it grew it in 3, but all of those are just old cases with one more dose. In 6 that grew an oxide or a nitride, it grew no metal, but nothing else either. For 7 precursors, its temperatures of decomposition were a mean 219 K from the published ones (42% of the absolute temperature; +162 K with its sign), or 120 K (23%; +40 K) if their carbon can become graphite, against 85 K for guessing their median. Many of the published ones are only upper bounds, and one is disputed. On the old cases, which are no test of the changes, it grew the metal in 19 of the 24 that did (RPBE in 4, and rev-vdW-DF2 in 2 if every adsorbate crowds every other), and wrongly in 3 of the 11 that didn't. It was off by 78 K (16%; +58 K) in 18 lowest reported temperatures of growth, against 47 K for guessing, and by 267 K (50%; +255 K) in 8 of decomposition, or 126 K (24%; +37 K) with graphite, against 86 K. Temperatures outside 50 to 650 °C count as those ends, and without graphite 9 of the 15 precursors didn't decompose below 650 °C. Most of the processes that grew the metal burn the ligands of Ru, Rh or Ir, and none confirms the model's growth from a chloride, or of a silicide or an aluminide. The model also missed our pass mark on published processes for Co, Cu, Ni, Pt, W and four nitrides, with no silicide or aluminide among them. They were listed beforehand, but the model was then changed after runs on closely related cycles, and a few weren't calculated. In rev-vdW-DF2 it grew the metal in 13 of 15 that did (7 if every adsorbate crowds every other, and 4 in RPBE), though two of those were only a Cu precursor's own decomposition. The count stayed at 13 until more of nitrogen's steps were added, which made it 14, but that came after these results had been seen, so the gain is no test. It grew the metal in just 2 of 12 more that had been set aside as poorer tests. It grew a conducting nitride in 2 of 10 that did, and only from 450 °C. Of 28 that gave an oxide, another nitride or nothing, it wrongly grew the conductor in 11 (4 with that crowding), and nothing in 14. With O₂ or O₃ as the only co-reactant, all 12 processes of Co, Cu, Ni and W really gave oxides, but it gave the metal in 7. It was off by a mean 122 K (23% of the absolute temperature; +89 K with its sign) in 11 lowest reported temperatures of growth, most of all on the nitrides, against 79 K for guessing their median. In 11 temperatures of decomposition, many only bounds and none on Cu or Ni, it was off by 264 K (51%; +264 K), or 135 K (26%; +84 K) with graphite, against 66 K. Those figures count as 650 °C the 2 that didn't grow below that, and the 7 that didn't decompose (1 with graphite)."], "members": [{"member": "Ni(111)", "note": "None up to 923 K in RPBE. Perhaps lower in rev-vdW-DF2, r²SCAN+rVV10 and optB88-vdW. The precursor's carbon has no sink in the model's main runs, so any that stays shuts the face, and limits the growth by assumption. A lack of deposition by the precursor alone, or a window's upper end, is therefore no sign that it's stable. In the other limit, if its carbon can also become graphite with no barrier, which may be too easy, the precursor alone first goes on depositing at 300 °C in rev-vdW-DF2. Only bare C atoms and chains become graphite, so any other fragments can jam the face, and delay that by over 100 K.", "rev-vdW-DF2": 323.0, "r²SCAN+rVV10": 323.0, "optB88-vdW": 323.0}, {"member": "NiSi(010)", "note": "Perhaps lower in rev-vdW-DF2, r²SCAN+rVV10, optB88-vdW and RPBE. With shared crowding, 348 K. Any metal from the precursor by itself grows at this compound face's rates, though it would soon cover the face, so such growth may be false. As the precursor lands, a ligand already lets go of much of its hold on the metal, so its binding includes that, and its first barriers aren't those of the whole molecule. Whether a search finds such a form is partly chance, and can make similar precursors' binding differ by over 2 eV. The precursor's carbon has no sink in the model's main runs, so any that stays shuts the face, and limits the growth by assumption. A lack of deposition by the precursor alone, or a window's upper end, is therefore no sign that it's stable. In the other limit, if its carbon can also become graphite with no barrier, which may be too easy, the precursor alone first goes on depositing at 175 °C in rev-vdW-DF2. Only bare C atoms and chains become graphite, so any other fragments can jam the face, and delay that by over 100 K. Near or below the simulated amounts of Ni*, DFT's layers rebuild the face or react, so their saturation is unsure, and a real face may go on reacting.", "rev-vdW-DF2": 323.0, "r²SCAN+rVV10": 323.0, "optB88-vdW": 323.0, "RPBE": 323.0}, {"member": "NiSi(111)", "note": "Perhaps lower in rev-vdW-DF2, r²SCAN+rVV10, optB88-vdW and RPBE. Any metal from the precursor by itself grows at this compound face's rates, though it would soon cover the face, so such growth may be false. As the precursor lands, a ligand already lets go of much of its hold on the metal, so its binding includes that, and its first barriers aren't those of the whole molecule. Whether a search finds such a form is partly chance, and can make similar precursors' binding differ by over 2 eV. The precursor's carbon has no sink in the model's main runs, so any that stays shuts the face, and limits the growth by assumption. A lack of deposition by the precursor alone, or a window's upper end, is therefore no sign that it's stable. In the other limit, if its carbon can also become graphite with no barrier, which may be too easy, the precursor alone first goes on depositing at 150 °C in rev-vdW-DF2. Only bare C atoms and chains become graphite, so any other fragments can jam the face, and delay that by over 100 K. Near or below the simulated amounts of N*, DFT's layers rebuild the face or react, so their saturation is unsure, and a real face may go on reacting.", "rev-vdW-DF2": 323.0, "r²SCAN+rVV10": 323.0, "optB88-vdW": 323.0, "RPBE": 323.0}, {"member": "NiSi₂(111)", "note": "Perhaps lower in rev-vdW-DF2, r²SCAN+rVV10, optB88-vdW and RPBE. With shared crowding, 398 K. Any metal from the precursor by itself grows at this compound face's rates, though it would soon cover the face, so such growth may be false. As the precursor lands, a ligand already lets go of much of its hold on the metal, so its binding includes that, and its first barriers aren't those of the whole molecule. Whether a search finds such a form is partly chance, and can make similar precursors' binding differ by over 2 eV. The precursor's carbon has no sink in the model's main runs, so any that stays shuts the face, and limits the growth by assumption. A lack of deposition by the precursor alone, or a window's upper end, is therefore no sign that it's stable. In the other limit, if its carbon can also become graphite with no barrier, which may be too easy, the precursor alone first goes on depositing at 325 °C in rev-vdW-DF2. Only bare C atoms and chains become graphite, so any other fragments can jam the face, and delay that by over 100 K. Near or below the simulated amounts of Ni*, DFT's layers rebuild the face or react, so their saturation is unsure, and a real face may go on reacting.", "rev-vdW-DF2": 323.0, "r²SCAN+rVV10": 323.0, "optB88-vdW": 323.0, "RPBE": 323.0}, {"member": "δ-Ni₂Si(100)", "note": "Perhaps lower in rev-vdW-DF2, r²SCAN+rVV10, optB88-vdW and RPBE. Any metal from the precursor by itself grows at this compound face's rates, though it would soon cover the face, so such growth may be false. As the precursor lands, a ligand already lets go of much of its hold on the metal, so its binding includes that, and its first barriers aren't those of the whole molecule. Whether a search finds such a form is partly chance, and can make similar precursors' binding differ by over 2 eV. The precursor's carbon has no sink in the model's main runs, so any that stays shuts the face, and limits the growth by assumption. A lack of deposition by the precursor alone, or a window's upper end, is therefore no sign that it's stable. In the other limit, if its carbon can also become graphite with no barrier, which may be too easy, the precursor alone first goes on depositing at 50 °C in rev-vdW-DF2. Only bare C atoms and chains become graphite, so any other fragments can jam the face, and delay that by over 100 K.", "rev-vdW-DF2": 323.0, "r²SCAN+rVV10": 323.0, "optB88-vdW": 323.0, "RPBE": 323.0}], "agreement": {"margin": 25.0, "all methods but RPBE": {"on_each_member's_sign": {"agree": 5, "disagree": 0}, "on_each_pair's_order": {"agree": 0, "disagree": 0, "too_close_to_tell": 10}}, "all methods": {"on_each_member's_sign": {"agree": 5, "disagree": 0}, "on_each_pair's_order": {"agree": 0, "disagree": 0, "too_close_to_tell": 10}}, "r²SCAN+rVV10 against rev-vdW-DF2": {"on_each_member's_sign": {"agree": 5, "disagree": 0}, "on_each_pair's_order": {"agree": 0, "disagree": 0, "too_close_to_tell": 10}, "mean_difference": 0.0, "mean_absolute_difference_as_percent_of_the_mean_size": 0.0, "mean_absolute_difference_in_changes_between_members_as_percent_of_their_mean_size": null}, "optB88-vdW against rev-vdW-DF2": {"on_each_member's_sign": {"agree": 5, "disagree": 0}, "on_each_pair's_order": {"agree": 0, "disagree": 0, "too_close_to_tell": 10}, "mean_difference": 0.0, "mean_absolute_difference_as_percent_of_the_mean_size": 0.0, "mean_absolute_difference_in_changes_between_members_as_percent_of_their_mean_size": null}, "RPBE against rev-vdW-DF2": {"on_each_member's_sign": {"agree": 4, "disagree": 0}, "on_each_pair's_order": {"agree": 0, "disagree": 0, "too_close_to_tell": 6}, "mean_difference": 0.0, "mean_absolute_difference_as_percent_of_the_mean_size": 0.0, "mean_absolute_difference_in_changes_between_members_as_percent_of_their_mean_size": null}}}, {"quantity": "the lowest temperature at which the precursor by itself goes on depositing if its carbon can also become graphite with no barrier, in K", "methods_and_checks": ["Our own mean-field simulations of thermal ALD on one face of the film, every 25 °C from 50 to 650 °C, with rate constants from plane-wave DFT: rev-vdW-DF2's structures and vibrations, and each functional's single points. Doses are 10 Pa of the precursor for 2 s and 100 Pa of each co-reactant for 10 s. optB88-vdW is close kin to rev-vdW-DF2, and RPBE has no dispersion, which can give a molecule a false barrier to landing. The model has only the film's own surface and buries free carbon only where a quantity says so, so it can miss the decomposition that ends a real window. It assumes that by-products never return, so that an uphill cycle can run, that a dose of Si or B limits itself, and that just one layer of a compound film can react in a cycle, and mixes freely. It also assumes that H and a co-reactant's own species don't crowd the precursor's, though in DFT's layers they do. Many windows rest on that, so a note gives rev-vdW-DF2's value with shared crowding where it differs. Each cycle has its own list of steps, whose choice can change a carbon-bearing precursor's growth hundreds of times, and decide whether there is any. A full layer can jam, since a step's products need their whole size in it, which can give a false lack of growth. Growth can be very sensitive to those sizes: making one residue 7% smaller cut one cycle's a hundredfold, and giving fragments that differ only in H their own sizes, in place of one, moved some onsets by over 200 K, in several functionals alike. Growth counts as the film's where it's near its composition, the precursor doesn't go on depositing with its residues, and no one foreign solid stays favoured, with over one atom a nm² of its foreign elements on the face, through all the doses (in unlimited growth, the precursor's) of the last cycle, or of most of the last ones where they swing. One usually is after some dose, so a real film may be impure. Growth doesn't count as self-limited where a longer dose of the precursor, or of a co-reactant with Al or Zn, was found to raise the deposit steeply, to several layers. All four functionals put every checked deposition from a halide, a carbonyl or RuO4 too far uphill, by about half of its enthalpy's mean size, so a lack of growth, or etching, may be false even where they agree. This model missed our pass mark against published processes (70% of each outcome right, and temperatures within 50 K, better than guessing their median and 75% in order). So did an earlier version, whose cases guided its changes. It ran at its own doses, on flat faces, and is fitted to no case, but wasn't built blind to any. Growth counted, self-limited or not, at any temperature that the paper tried, unless one foreign solid stayed favoured. The figures are rev-vdW-DF2's. Its new cases are too few for a pass. Of 6 processes that grew the metal, it grew it in 3, but all of those are just old cases with one more dose. In 6 that grew an oxide or a nitride, it grew no metal, but nothing else either. For 7 precursors, its temperatures of decomposition were a mean 219 K from the published ones (42% of the absolute temperature; +162 K with its sign), or 120 K (23%; +40 K) if their carbon can become graphite, against 85 K for guessing their median. Many of the published ones are only upper bounds, and one is disputed. On the old cases, which are no test of the changes, it grew the metal in 19 of the 24 that did (RPBE in 4, and rev-vdW-DF2 in 2 if every adsorbate crowds every other), and wrongly in 3 of the 11 that didn't. It was off by 78 K (16%; +58 K) in 18 lowest reported temperatures of growth, against 47 K for guessing, and by 267 K (50%; +255 K) in 8 of decomposition, or 126 K (24%; +37 K) with graphite, against 86 K. Temperatures outside 50 to 650 °C count as those ends, and without graphite 9 of the 15 precursors didn't decompose below 650 °C. Most of the processes that grew the metal burn the ligands of Ru, Rh or Ir, and none confirms the model's growth from a chloride, or of a silicide or an aluminide. The model also missed our pass mark on published processes for Co, Cu, Ni, Pt, W and four nitrides, with no silicide or aluminide among them. They were listed beforehand, but the model was then changed after runs on closely related cycles, and a few weren't calculated. In rev-vdW-DF2 it grew the metal in 13 of 15 that did (7 if every adsorbate crowds every other, and 4 in RPBE), though two of those were only a Cu precursor's own decomposition. The count stayed at 13 until more of nitrogen's steps were added, which made it 14, but that came after these results had been seen, so the gain is no test. It grew the metal in just 2 of 12 more that had been set aside as poorer tests. It grew a conducting nitride in 2 of 10 that did, and only from 450 °C. Of 28 that gave an oxide, another nitride or nothing, it wrongly grew the conductor in 11 (4 with that crowding), and nothing in 14. With O₂ or O₃ as the only co-reactant, all 12 processes of Co, Cu, Ni and W really gave oxides, but it gave the metal in 7. It was off by a mean 122 K (23% of the absolute temperature; +89 K with its sign) in 11 lowest reported temperatures of growth, most of all on the nitrides, against 79 K for guessing their median. In 11 temperatures of decomposition, many only bounds and none on Cu or Ni, it was off by 264 K (51%; +264 K), or 135 K (26%; +84 K) with graphite, against 66 K. Those figures count as 650 °C the 2 that didn't grow below that, and the 7 that didn't decompose (1 with graphite)."], "members": [{"member": "Ni(111)", "note": "No temperature can be given in RPBE. The precursor's carbon has no sink in the model's main runs, so any that stays shuts the face, and limits the growth by assumption. A lack of deposition by the precursor alone, or a window's upper end, is therefore no sign that it's stable. In the other limit, if its carbon can also become graphite with no barrier, which may be too easy, the precursor alone first goes on depositing at 300 °C in rev-vdW-DF2. Only bare C atoms and chains become graphite, so any other fragments can jam the face, and delay that by over 100 K.", "rev-vdW-DF2": 573.0, "r²SCAN+rVV10": 573.0, "optB88-vdW": 573.0}, {"member": "NiSi(010)", "note": "Any metal from the precursor by itself grows at this compound face's rates, though it would soon cover the face, so such growth may be false. As the precursor lands, a ligand already lets go of much of its hold on the metal, so its binding includes that, and its first barriers aren't those of the whole molecule. Whether a search finds such a form is partly chance, and can make similar precursors' binding differ by over 2 eV. The precursor's carbon has no sink in the model's main runs, so any that stays shuts the face, and limits the growth by assumption. A lack of deposition by the precursor alone, or a window's upper end, is therefore no sign that it's stable. In the other limit, if its carbon can also become graphite with no barrier, which may be too easy, the precursor alone first goes on depositing at 175 °C in rev-vdW-DF2. Only bare C atoms and chains become graphite, so any other fragments can jam the face, and delay that by over 100 K. Near or below the simulated amounts of Ni*, DFT's layers rebuild the face or react, so their saturation is unsure, and a real face may go on reacting.", "rev-vdW-DF2": 448.0, "r²SCAN+rVV10": 473.0, "optB88-vdW": 448.0, "RPBE": 423.0}, {"member": "NiSi(111)", "note": "With shared crowding, 448 K. Any metal from the precursor by itself grows at this compound face's rates, though it would soon cover the face, so such growth may be false. As the precursor lands, a ligand already lets go of much of its hold on the metal, so its binding includes that, and its first barriers aren't those of the whole molecule. Whether a search finds such a form is partly chance, and can make similar precursors' binding differ by over 2 eV. The precursor's carbon has no sink in the model's main runs, so any that stays shuts the face, and limits the growth by assumption. A lack of deposition by the precursor alone, or a window's upper end, is therefore no sign that it's stable. In the other limit, if its carbon can also become graphite with no barrier, which may be too easy, the precursor alone first goes on depositing at 150 °C in rev-vdW-DF2. Only bare C atoms and chains become graphite, so any other fragments can jam the face, and delay that by over 100 K. Near or below the simulated amounts of N*, DFT's layers rebuild the face or react, so their saturation is unsure, and a real face may go on reacting.", "rev-vdW-DF2": 423.0, "r²SCAN+rVV10": 423.0, "optB88-vdW": 448.0, "RPBE": 523.0}, {"member": "NiSi₂(111)", "note": "With shared crowding, 748 K. Any metal from the precursor by itself grows at this compound face's rates, though it would soon cover the face, so such growth may be false. As the precursor lands, a ligand already lets go of much of its hold on the metal, so its binding includes that, and its first barriers aren't those of the whole molecule. Whether a search finds such a form is partly chance, and can make similar precursors' binding differ by over 2 eV. The precursor's carbon has no sink in the model's main runs, so any that stays shuts the face, and limits the growth by assumption. A lack of deposition by the precursor alone, or a window's upper end, is therefore no sign that it's stable. In the other limit, if its carbon can also become graphite with no barrier, which may be too easy, the precursor alone first goes on depositing at 325 °C in rev-vdW-DF2. Only bare C atoms and chains become graphite, so any other fragments can jam the face, and delay that by over 100 K. Near or below the simulated amounts of Ni*, DFT's layers rebuild the face or react, so their saturation is unsure, and a real face may go on reacting.", "rev-vdW-DF2": 598.0, "r²SCAN+rVV10": 623.0, "optB88-vdW": 573.0, "RPBE": 673.0}, {"member": "δ-Ni₂Si(100)", "note": "Perhaps lower in rev-vdW-DF2, r²SCAN+rVV10, optB88-vdW and RPBE. Any metal from the precursor by itself grows at this compound face's rates, though it would soon cover the face, so such growth may be false. As the precursor lands, a ligand already lets go of much of its hold on the metal, so its binding includes that, and its first barriers aren't those of the whole molecule. Whether a search finds such a form is partly chance, and can make similar precursors' binding differ by over 2 eV. The precursor's carbon has no sink in the model's main runs, so any that stays shuts the face, and limits the growth by assumption. A lack of deposition by the precursor alone, or a window's upper end, is therefore no sign that it's stable. In the other limit, if its carbon can also become graphite with no barrier, which may be too easy, the precursor alone first goes on depositing at 50 °C in rev-vdW-DF2. Only bare C atoms and chains become graphite, so any other fragments can jam the face, and delay that by over 100 K.", "rev-vdW-DF2": 323.0, "r²SCAN+rVV10": 323.0, "optB88-vdW": 323.0, "RPBE": 323.0}], "agreement": {"margin": 25.0, "all methods but RPBE": {"on_each_member's_sign": {"agree": 5, "disagree": 0}, "on_each_pair's_order": {"agree": 8, "disagree": 0, "too_close_to_tell": 2}}, "all methods": {"on_each_member's_sign": {"agree": 5, "disagree": 0}, "on_each_pair's_order": {"agree": 8, "disagree": 1, "too_close_to_tell": 1}}, "r²SCAN+rVV10 against rev-vdW-DF2": {"on_each_member's_sign": {"agree": 5, "disagree": 0}, "on_each_pair's_order": {"agree": 8, "disagree": 0, "too_close_to_tell": 2}, "mean_difference": 10.0, "mean_absolute_difference_as_percent_of_the_mean_size": 2.1, "mean_absolute_difference_in_changes_between_members_as_percent_of_their_mean_size": 10.7}, "optB88-vdW against rev-vdW-DF2": {"on_each_member's_sign": {"agree": 5, "disagree": 0}, "on_each_pair's_order": {"agree": 8, "disagree": 0, "too_close_to_tell": 2}, "mean_difference": 0.0, "mean_absolute_difference_as_percent_of_the_mean_size": 2.1, "mean_absolute_difference_in_changes_between_members_as_percent_of_their_mean_size": 14.3}, "RPBE against rev-vdW-DF2": {"on_each_member's_sign": {"agree": 4, "disagree": 0}, "on_each_pair's_order": {"agree": 5, "disagree": 0, "too_close_to_tell": 1}, "mean_difference": 37.5, "mean_absolute_difference_as_percent_of_the_mean_size": 11.2, "mean_absolute_difference_in_changes_between_members_as_percent_of_their_mean_size": 52.9}}}, {"quantity": "the width of the film's window of self-limited growth up to 400 °C, in K (25 for each temperature in it)", "methods_and_checks": ["Our own mean-field simulations of thermal ALD on one face of the film, every 25 °C from 50 to 650 °C, with rate constants from plane-wave DFT: rev-vdW-DF2's structures and vibrations, and each functional's single points. Doses are 10 Pa of the precursor for 2 s and 100 Pa of each co-reactant for 10 s. optB88-vdW is close kin to rev-vdW-DF2, and RPBE has no dispersion, which can give a molecule a false barrier to landing. The model has only the film's own surface and buries free carbon only where a quantity says so, so it can miss the decomposition that ends a real window. It assumes that by-products never return, so that an uphill cycle can run, that a dose of Si or B limits itself, and that just one layer of a compound film can react in a cycle, and mixes freely. It also assumes that H and a co-reactant's own species don't crowd the precursor's, though in DFT's layers they do. Many windows rest on that, so a note gives rev-vdW-DF2's value with shared crowding where it differs. Each cycle has its own list of steps, whose choice can change a carbon-bearing precursor's growth hundreds of times, and decide whether there is any. A full layer can jam, since a step's products need their whole size in it, which can give a false lack of growth. Growth can be very sensitive to those sizes: making one residue 7% smaller cut one cycle's a hundredfold, and giving fragments that differ only in H their own sizes, in place of one, moved some onsets by over 200 K, in several functionals alike. Growth counts as the film's where it's near its composition, the precursor doesn't go on depositing with its residues, and no one foreign solid stays favoured, with over one atom a nm² of its foreign elements on the face, through all the doses (in unlimited growth, the precursor's) of the last cycle, or of most of the last ones where they swing. One usually is after some dose, so a real film may be impure. Growth doesn't count as self-limited where a longer dose of the precursor, or of a co-reactant with Al or Zn, was found to raise the deposit steeply, to several layers. All four functionals put every checked deposition from a halide, a carbonyl or RuO4 too far uphill, by about half of its enthalpy's mean size, so a lack of growth, or etching, may be false even where they agree. This model missed our pass mark against published processes (70% of each outcome right, and temperatures within 50 K, better than guessing their median and 75% in order). So did an earlier version, whose cases guided its changes. It ran at its own doses, on flat faces, and is fitted to no case, but wasn't built blind to any. Growth counted, self-limited or not, at any temperature that the paper tried, unless one foreign solid stayed favoured. The figures are rev-vdW-DF2's. Its new cases are too few for a pass. Of 6 processes that grew the metal, it grew it in 3, but all of those are just old cases with one more dose. In 6 that grew an oxide or a nitride, it grew no metal, but nothing else either. For 7 precursors, its temperatures of decomposition were a mean 219 K from the published ones (42% of the absolute temperature; +162 K with its sign), or 120 K (23%; +40 K) if their carbon can become graphite, against 85 K for guessing their median. Many of the published ones are only upper bounds, and one is disputed. On the old cases, which are no test of the changes, it grew the metal in 19 of the 24 that did (RPBE in 4, and rev-vdW-DF2 in 2 if every adsorbate crowds every other), and wrongly in 3 of the 11 that didn't. It was off by 78 K (16%; +58 K) in 18 lowest reported temperatures of growth, against 47 K for guessing, and by 267 K (50%; +255 K) in 8 of decomposition, or 126 K (24%; +37 K) with graphite, against 86 K. Temperatures outside 50 to 650 °C count as those ends, and without graphite 9 of the 15 precursors didn't decompose below 650 °C. Most of the processes that grew the metal burn the ligands of Ru, Rh or Ir, and none confirms the model's growth from a chloride, or of a silicide or an aluminide. The model also missed our pass mark on published processes for Co, Cu, Ni, Pt, W and four nitrides, with no silicide or aluminide among them. They were listed beforehand, but the model was then changed after runs on closely related cycles, and a few weren't calculated. In rev-vdW-DF2 it grew the metal in 13 of 15 that did (7 if every adsorbate crowds every other, and 4 in RPBE), though two of those were only a Cu precursor's own decomposition. The count stayed at 13 until more of nitrogen's steps were added, which made it 14, but that came after these results had been seen, so the gain is no test. It grew the metal in just 2 of 12 more that had been set aside as poorer tests. It grew a conducting nitride in 2 of 10 that did, and only from 450 °C. Of 28 that gave an oxide, another nitride or nothing, it wrongly grew the conductor in 11 (4 with that crowding), and nothing in 14. With O₂ or O₃ as the only co-reactant, all 12 processes of Co, Cu, Ni and W really gave oxides, but it gave the metal in 7. It was off by a mean 122 K (23% of the absolute temperature; +89 K with its sign) in 11 lowest reported temperatures of growth, most of all on the nitrides, against 79 K for guessing their median. In 11 temperatures of decomposition, many only bounds and none on Cu or Ni, it was off by 264 K (51%; +264 K), or 135 K (26%; +84 K) with graphite, against 66 K. Those figures count as 650 °C the 2 that didn't grow below that, and the 7 that didn't decompose (1 with graphite)."], "members": [{"member": "Ni(111)", "note": "The precursor's carbon has no sink in the model's main runs, so any that stays shuts the face, and limits the growth by assumption. A lack of deposition by the precursor alone, or a window's upper end, is therefore no sign that it's stable. In the other limit, if its carbon can also become graphite with no barrier, which may be too easy, the precursor alone first goes on depositing at 300 °C in rev-vdW-DF2. Only bare C atoms and chains become graphite, so any other fragments can jam the face, and delay that by over 100 K.", "rev-vdW-DF2": 0.0, "r²SCAN+rVV10": 0.0, "optB88-vdW": 0.0, "RPBE": 0.0}, {"member": "NiSi(010)", "note": "Any metal from the precursor by itself grows at this compound face's rates, though it would soon cover the face, so such growth may be false. As the precursor lands, a ligand already lets go of much of its hold on the metal, so its binding includes that, and its first barriers aren't those of the whole molecule. Whether a search finds such a form is partly chance, and can make similar precursors' binding differ by over 2 eV. The precursor's carbon has no sink in the model's main runs, so any that stays shuts the face, and limits the growth by assumption. A lack of deposition by the precursor alone, or a window's upper end, is therefore no sign that it's stable. In the other limit, if its carbon can also become graphite with no barrier, which may be too easy, the precursor alone first goes on depositing at 175 °C in rev-vdW-DF2. Only bare C atoms and chains become graphite, so any other fragments can jam the face, and delay that by over 100 K. Growth counts as self-limited at 200 to 225 °C in optB88-vdW, though it's unlimited at a lower temperature. Only thresholds tell the two apart, so it may still rise in step with the dose. In rev-vdW-DF2 at 200 to 250 and 350 to 375 °C a dose converts or removes nearly all of the main solid in the one layer within reach, so with a deeper reach it might go on. Near or below the simulated amounts of Ni*, DFT's layers rebuild the face or react, so their saturation is unsure, and a real face may go on reacting.", "rev-vdW-DF2": 0.0, "r²SCAN+rVV10": 0.0, "optB88-vdW": 0.0, "RPBE": 0.0}, {"member": "NiSi(111)", "note": "Any metal from the precursor by itself grows at this compound face's rates, though it would soon cover the face, so such growth may be false. As the precursor lands, a ligand already lets go of much of its hold on the metal, so its binding includes that, and its first barriers aren't those of the whole molecule. Whether a search finds such a form is partly chance, and can make similar precursors' binding differ by over 2 eV. The precursor's carbon has no sink in the model's main runs, so any that stays shuts the face, and limits the growth by assumption. A lack of deposition by the precursor alone, or a window's upper end, is therefore no sign that it's stable. In the other limit, if its carbon can also become graphite with no barrier, which may be too easy, the precursor alone first goes on depositing at 150 °C in rev-vdW-DF2. Only bare C atoms and chains become graphite, so any other fragments can jam the face, and delay that by over 100 K. In rev-vdW-DF2 at 350 to 400 °C a dose converts or removes nearly all of the main solid in the one layer within reach, so with a deeper reach it might go on. Near or below the simulated amounts of N*, DFT's layers rebuild the face or react, so their saturation is unsure, and a real face may go on reacting.", "rev-vdW-DF2": 0.0, "r²SCAN+rVV10": 0.0, "optB88-vdW": 0.0, "RPBE": 0.0}, {"member": "NiSi₂(111)", "note": "Any metal from the precursor by itself grows at this compound face's rates, though it would soon cover the face, so such growth may be false. As the precursor lands, a ligand already lets go of much of its hold on the metal, so its binding includes that, and its first barriers aren't those of the whole molecule. Whether a search finds such a form is partly chance, and can make similar precursors' binding differ by over 2 eV. The precursor's carbon has no sink in the model's main runs, so any that stays shuts the face, and limits the growth by assumption. A lack of deposition by the precursor alone, or a window's upper end, is therefore no sign that it's stable. In the other limit, if its carbon can also become graphite with no barrier, which may be too easy, the precursor alone first goes on depositing at 325 °C in rev-vdW-DF2. Only bare C atoms and chains become graphite, so any other fragments can jam the face, and delay that by over 100 K. In rev-vdW-DF2 at 275 to 400 °C a dose converts or removes nearly all of the main solid in the one layer within reach, so with a deeper reach it might go on. Near or below the simulated amounts of Ni*, DFT's layers rebuild the face or react, so their saturation is unsure, and a real face may go on reacting.", "rev-vdW-DF2": 25.0, "r²SCAN+rVV10": 25.0, "optB88-vdW": 0.0, "RPBE": 0.0}, {"member": "δ-Ni₂Si(100)", "note": "Any metal from the precursor by itself grows at this compound face's rates, though it would soon cover the face, so such growth may be false. As the precursor lands, a ligand already lets go of much of its hold on the metal, so its binding includes that, and its first barriers aren't those of the whole molecule. Whether a search finds such a form is partly chance, and can make similar precursors' binding differ by over 2 eV. The precursor's carbon has no sink in the model's main runs, so any that stays shuts the face, and limits the growth by assumption. A lack of deposition by the precursor alone, or a window's upper end, is therefore no sign that it's stable. In the other limit, if its carbon can also become graphite with no barrier, which may be too easy, the precursor alone first goes on depositing at 50 °C in rev-vdW-DF2. Only bare C atoms and chains become graphite, so any other fragments can jam the face, and delay that by over 100 K. At 100 to 125 °C in rev-vdW-DF2; 150 °C in r²SCAN+rVV10 the cycles don't settle, but swing, and their mean is given. Such swings need the model's uniform layer, and may not be real. In rev-vdW-DF2 at 125 to 150 °C a dose converts or removes nearly all of the main solid in the one layer within reach, so with a deeper reach it might go on. Near or below the simulated amounts of Si*, DFT's layers rebuild the face or react, so their saturation is unsure, and a real face may go on reacting.", "rev-vdW-DF2": 0.0, "r²SCAN+rVV10": 0.0, "optB88-vdW": 0.0, "RPBE": 0.0}], "agreement": {"margin": 25.0, "all methods but RPBE": {"on_each_member's_sign": {"agree": 0, "disagree": 0, "too_close_to_tell": 5}, "on_each_pair's_order": {"agree": 0, "disagree": 0, "too_close_to_tell": 10}}, "all methods": {"on_each_member's_sign": {"agree": 0, "disagree": 0, "too_close_to_tell": 5}, "on_each_pair's_order": {"agree": 0, "disagree": 0, "too_close_to_tell": 10}}, "r²SCAN+rVV10 against rev-vdW-DF2": {"on_each_member's_sign": {"agree": 0, "disagree": 0, "too_close_to_tell": 5}, "on_each_pair's_order": {"agree": 0, "disagree": 0, "too_close_to_tell": 10}, "mean_difference": 0.0, "mean_absolute_difference_as_percent_of_the_mean_size": null, "mean_absolute_difference_in_changes_between_members_as_percent_of_their_mean_size": null}, "optB88-vdW against rev-vdW-DF2": {"on_each_member's_sign": {"agree": 0, "disagree": 0, "too_close_to_tell": 5}, "on_each_pair's_order": {"agree": 0, "disagree": 0, "too_close_to_tell": 10}, "mean_difference": -5.0, "mean_absolute_difference_as_percent_of_the_mean_size": null, "mean_absolute_difference_in_changes_between_members_as_percent_of_their_mean_size": null}, "RPBE against rev-vdW-DF2": {"on_each_member's_sign": {"agree": 0, "disagree": 0, "too_close_to_tell": 5}, "on_each_pair's_order": {"agree": 0, "disagree": 0, "too_close_to_tell": 10}, "mean_difference": -5.0, "mean_absolute_difference_as_percent_of_the_mean_size": null, "mean_absolute_difference_in_changes_between_members_as_percent_of_their_mean_size": null}}}]}